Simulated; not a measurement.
{"material": "Fm-3m Mg₂Si(110) on F-43m ZnTe(110)", "family": "junctions of semiconductors and insulators", "design": {"substrate": "ZnTe", "film": "Mg2Si", "fit": 1}, "method": "One abrupt interface between two stoichiometric slabs in vacuum, at 0 K, with the film strained to the substrate. Indices are on the axes of each space group's standard setting. Each crystal was relaxed beforehand in r²SCAN+rVV10 in VASP. The learned potential PET-MAD ranked its faces and endings, and with D3 chose the arrangement, and but for magnetic metals and some other magnets set the film's thinning and inner displacements and each slab's far face, which DFT holds as they are. r²SCAN+rVV10 in our DFT code (PAW, 480 eV, dipole correction) relaxed up to 6 Å on each side of the interface, and the same atoms of each slab alone, for up to three pairs of endings. The values are those of the pair with the highest work of separation less the cost of its two cuts, which is the potential's less what the bare slabs gain in DFT. Band edges are those of the unstrained bulk crystals in HSE06, plus any spin–orbit shift from r²SCAN in VASP, lined up by the atoms' potentials in each slab's middle, and followed to the interface along any field there.", "check_against_measurements": {"summary": "The valence offsets were compared with published measurements on 103 pairs, whatever face was measured, and the conduction offsets on 40, many of them derived from measured gaps. They were 0.91 and 0.93 eV off (root mean square). Half of the valence offsets were within 0.38 eV, but 19 missed by over 1 eV, and the worst by 3.9 eV. Sorted afterwards, those with a face that is said to be made neutral by a partly filled plane, or with a warning of a field, did no better than predicting no change, and those with a gap of over 6 eV were about 1.2 eV off. The work and the dipole are unchecked. About a fifth of the library was added after this comparison: most of its magnets, ordered alloys and semimetals, every crystal of over 24 atoms, and those with Pr, Nd or a noble gas.", "properties": {"valence offset": {"bar": "missed, with a mean error in a change of 0.92 eV, against a bar of 0.35 and 1.76 for predicting no change", "least_change_taken_as_resolved": "0.95 eV"}, "conduction offset": {"bar": "missed, with a mean error in a change of 0.70 eV, against a bar of 0.35 and 1.42 for predicting no change", "least_change_taken_as_resolved": "0.95 eV"}}}, "known_limit": "Our DFT code often warns that a k-mesh, which is shifted off Γ, lacks the crystal's symmetry. For 107 bulk crystals with that warning, the HSE06 gaps were within 0.1 eV of VASP's. Its effect on the slabs is untested.", "warnings": ["Nothing tests how far the two crystals would react in time, or whether this interface could be grown. Other faces, endings or oxygen contents can give very different values."], "substrate": {"formula": "ZnTe", "space_group": "F-43m", "lattice_lengths_A": [6.085, 6.085, 6.085], "face": "(110)", "cells_in_the_ending": 1, "outer_planes_before_relaxing": "ZnTe, ZnTe at 2.2 Å", "on_the_relaxed_bare_face": "each element's outermost atom lies at a depth of 0.0 Å for Te and 0.7 Å for Zn", "hse06_gap_eV": 2.03, "r2scan_rvv10_gap_without_spin_orbit_coupling_eV": 1.83, "spin_orbit_coupling_included": true, "bare_ionisation_energy_eV": 5.37, "bare_electron_affinity_eV": 3.34}, "film": {"formula": "Mg2Si", "space_group": "Fm-3m", "lattice_lengths_A": [6.322, 6.322, 6.322], "face": "(110)", "cells_in_the_ending": 1, "outer_planes_before_relaxing": "Mg₂Si, Mg₂Si at 2.2 Å", "on_the_relaxed_bare_face": "each element's outermost atom lies at a depth of 0.0 Å for Si and 0.1 Å for Mg", "note": "The lattice lengths are the unstrained crystal's, and the bare levels the strained film's.", "hse06_gap_eV": 0.54, "r2scan_rvv10_gap_without_spin_orbit_coupling_eV": 0.4, "spin_orbit_coupling_included": false, "bare_ionisation_energy_eV": 4.08, "bare_electron_affinity_eV": 3.54}, "fit": "1 cell of Mg₂Si(110) on 1 of ZnTe(110), with [1-10] along [1-10], in 26.2 Å² and 48 atoms; the film is strained by −3.7% and −3.7% in the plane and +1.8% along its normal", "values": {"valence_offset_eV": 0.86, "conduction_offset_eV": -0.63, "work_of_separation_J_per_m2": 1.31, "shortest_distance_across_A": 2.42, "interface_dipole_eV": -0.44, "alignment": "straddling (type I), with the lower conduction edge in Mg₂Si and the higher valence edge in Mg₂Si"}, "standard_errors": {}, "definitions": {"valence_offset_eV": "The film's valence edge less the substrate's.", "conduction_offset_eV": "The film's conduction edge less the substrate's.", "work_of_separation_J_per_m2": "The energy to part the interface into two relaxed slabs, with the film still strained.", "shortest_distance_across_A": "The shortest distance between an atom of the substrate and one of the film.", "interface_dipole_eV": "How far joining raises the film's levels against the substrate's, from where a common vacuum level puts them."}, "search": ["the learned potential PET-MAD, with D3's dispersion, relaxed 32 placings, and has a work of separation of 1.49 J/m² for this one", "ZnTe ends, before relaxing and in one cell of its face, in ZnTe, ZnTe at 2.2 Å", "Mg₂Si ends, before relaxing and in one cell of its face, in Mg₂Si, Mg₂Si at 2.2 Å"], "other_endings": [], "bonding": "shortest distance across 2.42 Å (Si–Zn, the film's atom first); contacts within 1.17 times their covalent radii and 0.7 Å of both atoms' shortest: Si–Zn 3.8 per nm² at 2.42 Å, Mg–Te 7.6 per nm² at 2.84–2.88 Å", "structure": {"cell_A": [[4.303, 0.0, 0.0], [0.0, 6.085, 0.0], [0.0, 0.0, 53.76]], "symbols": "Zn Te Zn Te Zn Te Zn Te Zn Te Zn Te Zn Te Zn Te Zn Te Mg Mg Si Mg Mg Si Mg Mg Si Mg Mg Si Mg Mg Si Mg Mg Si Mg Mg Si Mg Mg Si Mg Mg Si Mg Mg Si", "substrate_atoms": 18, "positions_from_the_learned_potential_A": [[4.3, 5.62, 7.55], [2.15, 4.4, 6.83], [2.15, 3.06, 9.09], [4.3, 1.53, 9.19], [0.0, 6.07, 11.34], [2.15, 4.55, 11.29], [2.15, 3.04, 13.46], [0.0, 1.52, 13.46], [0.0, 0.0, 15.61], [2.15, 4.56, 15.61], [2.15, 3.04, 17.76], [0.0, 1.52, 17.76], [0.0, 0.02, 19.91], [2.16, 4.59, 19.9], [2.16, 3.0, 21.96], [0.01, 1.52, 22.09], [0.01, 0.17, 24.36], [2.16, 4.59, 24.12], [0.01, 2.9, 46.81], [0.01, 5.79, 46.81], [2.16, 4.35, 46.93], [2.16, 5.83, 44.64], [2.16, 2.87, 44.64], [0.01, 1.31, 44.64], [0.01, 2.81, 42.34], [0.01, 5.89, 42.34], [2.16, 4.35, 42.34], [2.16, 5.85, 40.07], [2.16, 2.84, 40.07], [0.01, 1.31, 40.07], [0.01, 2.81, 37.79], [0.01, 5.89, 37.79], [2.16, 4.35, 37.79], [2.16, 5.85, 35.52], [2.16, 2.84, 35.52], [0.01, 1.31, 35.52], [0.01, 2.81, 33.24], [0.01, 5.89, 33.24], [2.16, 4.35, 33.24], [2.16, 5.85, 30.97], [2.16, 2.83, 30.98], [0.01, 1.3, 30.99], [0.01, 2.81, 28.71], [0.01, 5.89, 28.73], [2.16, 4.33, 28.72], [2.16, 5.97, 26.61], [2.16, 2.88, 26.36], [0.01, 1.35, 26.49]], "relaxed_positions_A": [[4.3, 5.62, 7.55], [2.15, 4.4, 6.83], [2.15, 3.06, 9.09], [4.3, 1.53, 9.19], [0.0, 6.07, 11.34], [2.15, 4.55, 11.29], [2.15, 3.04, 13.46], [0.0, 1.52, 13.46], [0.0, 0.0, 15.61], [2.15, 4.56, 15.61], [2.15, 3.04, 17.76], [0.0, 1.52, 17.76], [0.0, 0.01, 19.93], [2.16, 4.58, 19.89], [2.16, 3.0, 21.96], [0.01, 1.52, 22.09], [0.01, 0.15, 24.38], [2.16, 4.6, 24.09], [0.01, 2.9, 46.85], [0.01, 5.79, 46.84], [2.16, 4.34, 46.97], [2.16, 5.82, 44.67], [2.16, 2.87, 44.67], [0.01, 1.3, 44.67], [0.01, 2.8, 42.38], [0.01, 5.88, 42.38], [2.16, 4.34, 42.38], [2.16, 5.85, 40.1], [2.16, 2.84, 40.1], [0.01, 1.3, 40.1], [0.01, 2.8, 37.83], [0.01, 5.88, 37.83], [2.16, 4.34, 37.83], [2.16, 5.85, 35.55], [2.16, 2.84, 35.55], [0.01, 1.3, 35.55], [0.01, 2.8, 33.27], [0.01, 5.88, 33.27], [2.16, 4.34, 33.27], [2.16, 5.85, 31.0], [2.16, 2.84, 31.0], [0.01, 1.31, 31.0], [0.01, 2.81, 28.72], [0.01, 5.88, 28.75], [2.16, 4.33, 28.72], [2.16, 5.98, 26.62], [2.16, 2.89, 26.36], [0.01, 1.36, 26.47]], "largest_force_eV_per_A": 0.033}, "run_times": ["structure search with the learned potential PET-MAD and D3 (48 atoms): 106 s on 16 vCPUs (AMD EPYC).", "r²SCAN+rVV10 potentials and edges of a bulk crystal in our DFT code, 2 runs (2 to 3 atoms): 4 to 5 s each on 16 vCPUs (AMD EPYC).", "HSE06 band edges of a bulk crystal in our DFT code, 2 runs (2 to 3 atoms): 7 to 26 s each on 16 vCPUs (AMD EPYC, Intel Xeon).", "r²SCAN+rVV10 relaxation of a slab in our DFT code, 3 runs (18 to 48 atoms): 30 to 81 s each on 16 vCPUs (AMD EPYC).", "r²SCAN+rVV10 single point of a slab in our DFT code, 3 runs (18 to 48 atoms): 15 to 44 s each on 16 vCPUs (AMD EPYC)."]}